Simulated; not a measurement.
{"series": "The (323) twin boundary in C11b crystals", "what_changes": "the crystal", "about": "These values are gathered from the members' own records, and the series may have further members that aren't given here. A pair of members is compared in the methods that have both. The methods disagree on it if two put it in opposite orders, each by more than any stated margin, and it's otherwise too close to tell if one is within that margin. Signs are counted likewise. A percentage is null where the mean size is within the margin. Agreement between methods doesn't show that they're right.", "quantities": [{"quantity": "the boundary's energy, in J/m²", "methods_and_checks": ["DFT at 0 K in the DFT code, on the lowest form that a search with potentials found, but for any that was set aside. r²SCAN relaxed it, and PBEsol and RPBE are single points, scaled to their own bulk volumes. The boundary has the crystal's own composition. The parted faces keep the boundary's repeat, with no larger reconstruction, and may keep part of the boundary. A larger repeat or a further search may find a weaker cut. Our energies of conducting compounds' boundaries have no lab check, as we found no usable measurement."], "members": [{"member": "MoSi2", "r²SCAN": 1.645, "PBEsol": 1.619, "RPBE": 1.46}, {"member": "WSi2", "r²SCAN": 1.658, "PBEsol": 1.615, "RPBE": 1.453}], "agreement": {"margin": 0.02, "all methods": {"on_each_member's_sign": {"agree": 2, "disagree": 0}, "on_each_pair's_order": {"agree": 0, "disagree": 0, "too_close_to_tell": 1}}, "PBEsol against r²SCAN": {"on_each_member's_sign": {"agree": 2, "disagree": 0}, "on_each_pair's_order": {"agree": 0, "disagree": 0, "too_close_to_tell": 1}, "mean_difference": -0.0345, "mean_absolute_difference_as_percent_of_the_mean_size": 2.1, "mean_absolute_difference_in_changes_between_members_as_percent_of_their_mean_size": null}, "RPBE against r²SCAN": {"on_each_member's_sign": {"agree": 2, "disagree": 0}, "on_each_pair's_order": {"agree": 0, "disagree": 0, "too_close_to_tell": 1}, "mean_difference": -0.195, "mean_absolute_difference_as_percent_of_the_mean_size": 11.8, "mean_absolute_difference_in_changes_between_members_as_percent_of_their_mean_size": null}}}, {"quantity": "the work of separation, in J/m²", "methods_and_checks": ["DFT at 0 K in the DFT code, on the lowest form that a search with potentials found, but for any that was set aside. r²SCAN relaxed it, and PBEsol and RPBE are single points, scaled to their own bulk volumes. The boundary has the crystal's own composition. The parted faces keep the boundary's repeat, with no larger reconstruction, and may keep part of the boundary. A larger repeat or a further search may find a weaker cut. Our energies of conducting compounds' boundaries have no lab check, as we found no usable measurement."], "members": [{"member": "MoSi2", "r²SCAN": 3.33, "PBEsol": 3.71, "RPBE": 2.86}, {"member": "WSi2", "r²SCAN": 3.55, "PBEsol": 3.9, "RPBE": 3.05}], "agreement": {"margin": 0.04, "all methods": {"on_each_member's_sign": {"agree": 2, "disagree": 0}, "on_each_pair's_order": {"agree": 1, "disagree": 0}}, "PBEsol against r²SCAN": {"on_each_member's_sign": {"agree": 2, "disagree": 0}, "on_each_pair's_order": {"agree": 1, "disagree": 0}, "mean_difference": 0.365, "mean_absolute_difference_as_percent_of_the_mean_size": 10.6, "mean_absolute_difference_in_changes_between_members_as_percent_of_their_mean_size": 13.6}, "RPBE against r²SCAN": {"on_each_member's_sign": {"agree": 2, "disagree": 0}, "on_each_pair's_order": {"agree": 1, "disagree": 0}, "mean_difference": -0.485, "mean_absolute_difference_as_percent_of_the_mean_size": 14.1, "mean_absolute_difference_in_changes_between_members_as_percent_of_their_mean_size": 13.6}}}, {"quantity": "the excess volume, in Å³/Å²", "methods_and_checks": ["DFT at 0 K in the DFT code, on the lowest form that a search with potentials found, but for any that was set aside. r²SCAN relaxed it, and PBEsol and RPBE are single points, scaled to their own bulk volumes. The boundary has the crystal's own composition. The parted faces keep the boundary's repeat, with no larger reconstruction, and may keep part of the boundary. A larger repeat or a further search may find a weaker cut. Our energies of conducting compounds' boundaries have no lab check, as we found no usable measurement."], "members": [{"member": "MoSi2", "r²SCAN": 0.18}, {"member": "WSi2", "r²SCAN": 0.19}]}]}